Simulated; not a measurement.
{"formula": "Ra2MnZn2As2O2", "space_group": "I4/mmm", "property": "plasma frequency and Fermi velocity", "method": {"name": "r²SCAN", "program": "The DFT code and BoltzTraP2 26.3.1", "known_error": "In our tests on 28 metals, its plasma frequencies missed the measured ones by 13% in the median and were mostly too high, most of all in the magnets Fe and FeSn, at 1.7 and 2.6 times the measured."}, "notes": ["BoltzTraP2 interpolated the bands from 162 irreducible k-points. The sums over the Fermi surface are at 300 K, without spin–orbit coupling. The plasma frequency is Drude's, unscreened. All electrons are taken to have one mean free path λ, which isn't calculated. Correlations that make electrons heavier are left out.", "These are the figures of the magnetic order that is given, and can change much with that order.", "The remaining notes are on the crystal's structure and ground state.", "Nearly all the compounds of Ra from which the hull is built are copies of like elements' compounds, so a missing competing phase is likelier than usual.", "r²SCAN can give a metal moments that are too large, or that the real one lacks, and can choose the wrong order."], "caution": "Some of these results are doubtful; see the notes after them.", "values": {"plasma_frequency_eV": 1.7, "rms_fermi_velocity_1e5_m_per_s": 6.87, "resistivity_times_mean_free_path_1e-16_ohm_m2": 119, "lowest_plasma_frequency_eV": 0.15, "highest_plasma_frequency_eV": 2.08, "resistivity_times_mean_free_path_along_best_axis_1e-16_ohm_m2": 79.5, "resistivity_times_mean_free_path_along_worst_axis_1e-16_ohm_m2": null}, "structure": {"cell": {"a": 4.264, "c": 20.195}, "sites": [["Ra", "4e", 0, 0, 0.4073], ["Mn", "2a", 0, 0, 0], ["Zn", "4d", 0, 0.5, 0.25], ["As", "4e", 0, 0, 0.1786], ["O", "4c", 0, 0.5, 0]], "relaxed_in": "r²SCAN", "starting_structure": "a guess, made by putting other elements into another crystal's structure, with its cell estimated from like compounds, by learned potentials and a fit to DFT's volumes"}, "ground_state": {"method": "r²SCAN", "program": "dft", "energy_above_hull_meV_per_atom": 9, "magnetic_order": "antiferromagnetic", "kind_of_order_is_decided_in_this_method": false}, "notes_on_the_results": {"notes": ["The plasma frequency is 2.08 eV in the ab plane and 0.15 along c, with a root mean square of 1.70. On their own k-mesh, these sums have 0.048 states per eV and atom at the Fermi level.", "The resistivity times λ is 79.5 × 10⁻¹⁶ Ω m² in the ab plane and 15000 along c, with a harmonic mean of 119. A product of over 999 isn't given as a value, since it is only rough, and the k-mesh's noise can make it far too low.", "A plasma frequency under 0.2 eV may be mostly the k-mesh's noise.", "The remaining notes are on the crystal's structure and ground state.", "The magnetic order is undecided, since the lowest states are too close to rank with confidence."]}, "run_times": {"this_property": ["r²SCAN single point with band energies, 5 runs (18 atoms, 256 k-points, spin-polarised): from 27 s (bands at 77 k-points) to 3.5 min (bands at 320 k-points) on 16 vCPUs, summing to 6.4 min.", "BoltzTraP2, band interpolation and Boltzmann transport, 3 runs (18 atoms, 8 bands): from 3 s (40 irreducible k-points) to 4 s (162 irreducible k-points) on 4 vCPUs (Intel Xeon), summing to 10 s.", "Together these used 1.7 vCPU-hours."]}}